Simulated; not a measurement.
{"material": "Pm-3m PrHg(100) on I-4 ZnIn₂Se₄(100)", "family": "metals on semiconductors and insulators", "design": {"substrate": "ZnIn2Se4", "film": "PrHg", "fit": 1}, "method": "One abrupt interface between two stoichiometric slabs in vacuum, at 0 K, with the film strained to the substrate. Indices are on the axes of each space group's standard setting. Each crystal was relaxed beforehand in r²SCAN+rVV10 in VASP. The learned potential PET-MAD ranked its faces and endings, and with D3 chose the arrangement, and but for magnetic metals and some other magnets set the film's thinning and inner displacements and each slab's far face, which DFT holds as they are. r²SCAN+rVV10 in our DFT code (PAW, 480 eV, dipole correction) relaxed up to 6 Å on each side of the interface, and the same atoms of each slab alone, for up to three pairs of endings. The values are those of the pair with the highest work of separation less the cost of its two cuts, which is the potential's less what the bare slabs gain in DFT. Band edges are those of the unstrained bulk crystals in HSE06, plus any spin–orbit shift from r²SCAN in VASP, lined up by the atoms' potentials in each slab's middle, and followed to the interface along any field there.", "check_against_measurements": {"summary": "The barriers were compared with published measurements on 249 pairs, whatever face was measured and with a pair's two barriers related by its measured gap, and were 0.45 eV off for electrons and 0.53 for holes (root mean square), with the largest misses on wide gaps. Their differences between two substrates under one metal beat predicting none, though for electrons only narrowly without the gaps of over 5 eV, but those between two metals on one substrate didn't: they were 0.44 eV off against 0.38, though 70% of those measured at 0.2 eV or more had the right sign. The works were compared with those of 62 pairs, mostly from liquid drops on ceramics or glass and then raised by 28% (the median by which the solid metals' calculated surface energies exceed their liquids' measured surface tensions), and were 0.76 J/m² too high on average, most of all on nitrides, SiC and diamond, and their differences were worse than predicting none (1.04 against 0.54 J/m²). The dipole is unchecked. Where two metals' barriers were calculated to differ by 0.65 eV or more, the measured difference was typically a third of that, so a ranking of metals is the calculation's, and may not hold in real contacts. The 25 electron barriers that were calculated at 0.6 eV or less, with 1.5 eV or more for holes, were 0.5 eV too low on average. About a fifth of the library was added after this comparison: most of its magnets, ordered alloys and semimetals, every crystal of over 24 atoms, and those with Pr, Nd or a noble gas. Eleven electron barriers with those metals, seven of them Cr's, were then 0.77 eV off, or 0.43 without Cr on BN, which was 2.2 eV too low. Three more were stopped unfinished.", "properties": {"electron barrier": {"bar": "missed, with an error in a change of substrate of 0.63 eV, against a bar of 0.40 and 1.31 for predicting no change", "least_change_taken_as_resolved": "0.65 eV"}, "hole barrier": {"bar": "missed, with an error in a change of substrate of 0.80 eV, against a bar of 0.40 and 1.71 for predicting no change", "least_change_taken_as_resolved": "0.8 eV"}}, "failed": {"a barrier's change between two metals on one substrate": "an error of 0.44 eV, against a bar of 0.40 and 0.38 for predicting no change", "work of separation": "an error in a change of 1.04 J/m², against a bar of 0.45 and 0.54 for predicting no change"}}, "known_limit": "Against measurements of liquid metals on crystals with a gap, this method's works of separation did worse than predicting no change. They are those of ideal, clean faces, and can be many times the measured ones, above all on diamond, SiC and nitrides. Our DFT code often warns that a k-mesh, which is shifted off Γ, lacks the crystal's symmetry. For 107 bulk crystals with that warning, the HSE06 gaps were within 0.1 eV of VASP's. Its effect on the slabs is untested.", "warnings": ["The 4f electrons of Pr are held in the core, as for a trivalent atom, by pslibrary's PAW files with an added f projector that was set by agreement with VASP.", "Nothing tests how far the two crystals would react in time, or whether this interface could be grown. Other faces, endings or oxygen contents can give very different values."], "caution": "Some of these results are doubtful; see the notes after them.", "substrate": {"formula": "ZnIn2Se4", "space_group": "I-4", "lattice_lengths_A": [5.704, 5.704, 11.548], "face": "(100)", "cells_in_the_ending": 1, "outer_planes_before_relaxing": "Se₂, ZnIn₂ at 1.6 Å, Se₃ at 3.0 Å (the cut goes through a plane of Se₃, and leaves it partly filled, with Se₂)", "on_the_relaxed_bare_face": "each element's outermost atom lies at a depth of 0.0 Å for Se, 1.3 Å for In and 2.0 Å for Zn", "hse06_gap_eV": 1.82, "r2scan_rvv10_gap_without_spin_orbit_coupling_eV": 1.47, "spin_orbit_coupling_included": true, "bare_ionisation_energy_eV": 6.76, "bare_electron_affinity_eV": 4.95}, "film": {"formula": "PrHg", "space_group": "Pm-3m", "lattice_lengths_A": [3.825, 3.825, 3.825], "face": "(100)", "cells_in_the_ending": 1, "outer_planes_before_relaxing": "Pr, Hg at 1.9 Å", "on_the_relaxed_bare_face": "each element's outermost atom lies at a depth of 0.0 Å for Pr and 1.7 Å for Hg", "note": "The lattice lengths are the unstrained crystal's, and the bare levels the strained film's.", "bare_work_function_eV": 3.12}, "fit": "9 cells of PrHg(100) on 2 of ZnIn₂Se₄(100), with [001] along [010], in 131.7 Å² and 184 atoms; the film is strained by +0.6% and −0.6% in the plane and −0.1% along its normal", "values": {"electron_barrier_eV": 0.08, "hole_barrier_eV": 1.73, "work_of_separation_J_per_m2": 2.22, "shortest_distance_across_A": 2.85, "interface_dipole_eV": -1.91}, "standard_errors": {"electron_barrier_eV": 0.2, "hole_barrier_eV": 0.2, "interface_dipole_eV": 0.2}, "definitions": {"electron_barrier_eV": "The substrate's conduction edge less the Fermi level.", "hole_barrier_eV": "The Fermi level less the substrate's valence edge.", "work_of_separation_J_per_m2": "The energy to part the interface into two relaxed slabs, with the film still strained.", "shortest_distance_across_A": "The shortest distance between an atom of the substrate and one of the film.", "interface_dipole_eV": "How far joining raises the film's levels against the substrate's, from where a common vacuum level puts them.", "standard_errors": "Rough allowances for tied endings, a field in a slab, charge in r²SCAN's bands or a semimetal's gap on the k-mesh. They aren't statistical, and leave out the method's own error."}, "search": ["the learned potential PET-MAD, with D3's dispersion, relaxed 32 placings of 2 pairs of endings, and has a work of separation of 2.33 J/m² for this one", "ZnIn₂Se₄ ends, before relaxing and in one cell of its face, in Se₂, ZnIn₂ at 1.6 Å, Se₃ at 3.0 Å (the cut goes through a plane of Se₃, and leaves it partly filled, with Se₂)", "PrHg ends, before relaxing and in one cell of its face, in Pr, Hg at 1.9 Å", "the potential has no spin, and was given La in place of Pr"], "other_endings": [], "bonding": "shortest distance across 2.85 Å (Pr–Se, the film's atom first); contacts within 1.17 times their covalent radii and 0.7 Å of both atoms' shortest: Pr–Se 16.7 per nm² at 2.85–3.52 Å, Pr–Zn 3.0 per nm² at 3.16–3.46 Å, Pr–In 6.1 per nm² at 3.16–3.45 Å", "structure": {"cell_A": [[11.409, 0.0, 0.0], [0.0, 11.548, 0.0], [0.0, 0.0, 51.2]], "symbols": "Se Se Zn In In Se Se Se Se Zn In In Se Se Se Se Zn In In Se Se Se Se Zn In In Se Se Se Se Zn In In Se Se Se Se Zn In In Se Se Se Se Zn In In Se Se Se Se Zn In In Se Se Se Se Zn In In Se Se Se Se Zn In In Se Se Se Se Zn In In Se Se Se Se Zn In In Se Se Se Se Zn In In Se Se Se Se Zn In In Se Se Se Se Zn In In Se Se Se Se Zn In In Se Se Hg Pr Hg Pr Hg Pr Hg Pr Hg Pr Hg Pr Hg Pr Hg Pr Hg Pr Hg Pr Hg Pr Hg Pr Hg Pr Hg Pr Hg Pr Hg Pr Hg Pr Hg Pr Hg Pr Hg Pr Hg Pr Hg Pr Hg Pr Hg Pr Hg Pr Hg Pr Hg Pr Hg Pr Hg Pr Hg Pr Hg Pr Hg Pr Hg Pr Hg Pr Hg Pr Hg Pr", "substrate_atoms": 112, "positions_from_the_learned_potential_A": [[4.33, 10.2, 6.52], [1.54, 7.04, 6.57], [2.51, 6.18, 8.48], [3.22, 11.06, 8.57], [5.73, 8.53, 7.88], [1.35, 4.26, 9.44], [4.47, 1.53, 9.56], [4.18, 7.36, 9.72], [1.33, 9.95, 9.81], [5.71, 0.02, 11.1], [5.69, 5.77, 11.09], [2.84, 2.9, 11.08], [4.2, 10.03, 12.31], [1.62, 7.29, 12.44], [1.23, 1.52, 12.59], [4.35, 4.26, 12.71], [2.85, 5.77, 13.94], [2.85, 0.0, 13.94], [5.7, 8.66, 13.94], [1.35, 4.26, 15.17], [4.48, 1.52, 15.29], [4.08, 7.29, 15.44], [1.5, 10.03, 15.56], [5.7, 0.0, 16.79], [5.7, 5.77, 16.79], [2.85, 2.89, 16.79], [4.2, 10.03, 18.02], [1.62, 7.29, 18.14], [1.23, 1.52, 18.29], [4.35, 4.26, 18.41], [2.85, 5.77, 19.64], [2.85, 0.0, 19.64], [5.7, 8.66, 19.64], [1.35, 4.26, 20.87], [4.48, 1.52, 20.99], [4.08, 7.29, 21.14], [1.5, 10.03, 21.27], [5.7, 0.0, 22.49], [5.7, 5.77, 22.49], [2.85, 2.89, 22.49], [4.2, 10.03, 23.72], [1.62, 7.29, 23.84], [1.27, 1.5, 24.05], [4.4, 4.25, 24.15], [2.86, 5.73, 25.3], [3.07, 0.11, 25.34], [5.59, 8.51, 25.3], [1.22, 4.35, 26.38], [4.58, 1.39, 27.14], [3.86, 7.37, 26.92], [1.4, 10.23, 26.87], [0.25, 0.58, 27.99], [0.8, 6.13, 28.25], [2.13, 2.41, 27.83], [11.27, 10.73, 30.07], [3.12, 3.72, 29.96], [10.03, 10.2, 6.52], [7.24, 7.04, 6.57], [8.22, 6.18, 8.48], [8.92, 11.06, 8.57], [0.02, 8.53, 7.88], [7.06, 4.26, 9.44], [10.17, 1.53, 9.56], [9.88, 7.36, 9.72], [7.03, 9.95, 9.81], [0.01, 0.02, 11.1], [11.39, 5.77, 11.09], [8.54, 2.9, 11.08], [9.91, 10.03, 12.31], [7.33, 7.29, 12.44], [6.93, 1.52, 12.59], [10.06, 4.26, 12.71], [8.56, 5.77, 13.94], [8.56, 0.0, 13.94], [11.41, 8.66, 13.94], [7.05, 4.26, 15.17], [10.18, 1.52, 15.29], [9.79, 7.29, 15.44], [7.21, 10.03, 15.56], [11.41, 0.0, 16.79], [11.41, 5.77, 16.79], [8.56, 2.89, 16.79], [9.91, 10.03, 18.02], [7.33, 7.29, 18.14], [6.93, 1.52, 18.29], [10.06, 4.26, 18.41], [8.56, 5.77, 19.64], [8.56, 0.0, 19.64], [11.41, 8.66, 19.64], [7.05, 4.26, 20.87], [10.18, 1.52, 20.99], [9.79, 7.29, 21.14], [7.21, 10.03, 21.27], [11.41, 0.0, 22.49], [11.41, 5.77, 22.49], [8.56, 2.89, 22.49], [9.91, 10.03, 23.72], [7.33, 7.29, 23.84], [6.92, 1.52, 24.03], [10.0, 4.27, 24.16], [8.5, 5.77, 25.36], [8.53, 11.54, 25.36], [0.02, 8.67, 25.27], [7.21, 5.13, 27.35], [9.59, 1.54, 27.14], [9.99, 7.21, 26.89], [7.14, 9.87, 26.88], [5.12, 10.34, 28.44], [5.75, 7.05, 28.9], [7.09, 2.64, 28.24], [7.28, 11.03, 30.05], [10.76, 3.81, 29.83], [10.74, 11.1, 44.68], [8.83, 1.48, 42.87], [10.74, 11.11, 40.89], [8.83, 1.49, 38.89], [10.73, 11.11, 36.97], [8.8, 1.56, 35.07], [10.52, 11.25, 33.16], [9.13, 1.54, 30.74], [3.13, 11.1, 44.68], [1.23, 1.48, 42.87], [3.13, 11.11, 40.89], [1.22, 1.49, 38.89], [3.12, 11.11, 36.97], [1.26, 1.25, 35.06], [3.23, 10.95, 32.68], [1.35, 1.53, 31.09], [6.93, 11.1, 44.68], [5.03, 1.48, 42.87], [6.93, 11.11, 40.89], [5.02, 1.49, 38.89], [6.93, 11.11, 36.97], [5.02, 1.46, 34.74], [7.12, 11.3, 33.11], [5.03, 1.39, 30.5], [10.74, 7.25, 44.68], [8.83, 9.18, 42.87], [10.74, 7.26, 40.89], [8.83, 9.19, 38.89], [10.73, 7.26, 36.97], [8.82, 9.16, 34.96], [10.06, 7.6, 32.29], [9.11, 8.95, 29.16], [3.13, 7.25, 44.68], [1.23, 9.18, 42.87], [3.13, 7.26, 40.89], [1.22, 9.19, 38.89], [3.12, 7.26, 36.97], [1.04, 9.08, 34.64], [3.06, 7.67, 32.7], [2.43, 8.94, 29.41], [6.93, 7.25, 44.68], [5.03, 9.18, 42.87], [6.93, 7.26, 40.89], [5.02, 9.19, 38.89], [6.93, 7.26, 36.97], [4.99, 9.23, 35.03], [7.11, 7.1, 33.06], [5.57, 9.06, 31.32], [10.74, 3.4, 44.68], [8.83, 5.33, 42.87], [10.74, 3.41, 40.89], [8.83, 5.34, 38.89], [10.73, 3.41, 36.97], [8.94, 5.26, 34.77], [10.91, 3.24, 33.27], [8.31, 5.41, 30.28], [3.13, 3.4, 44.68], [1.23, 5.33, 42.87], [3.13, 3.41, 40.89], [1.22, 5.34, 38.89], [3.12, 3.41, 36.97], [1.2, 5.44, 35.07], [2.93, 3.39, 33.4], [0.96, 5.64, 31.47], [6.93, 3.4, 44.68], [5.03, 5.33, 42.87], [6.93, 3.41, 40.89], [5.02, 5.34, 38.89], [6.93, 3.41, 36.97], [5.07, 5.38, 35.02], [7.08, 3.19, 32.71], [4.86, 5.26, 31.69]], "relaxed_positions_A": [[4.33, 10.2, 6.52], [1.54, 7.04, 6.57], [2.51, 6.18, 8.48], [3.22, 11.06, 8.57], [5.73, 8.53, 7.88], [1.35, 4.26, 9.44], [4.47, 1.53, 9.56], [4.18, 7.36, 9.72], [1.33, 9.95, 9.81], [5.71, 0.02, 11.1], [5.69, 5.77, 11.09], [2.84, 2.9, 11.08], [4.2, 10.03, 12.31], [1.62, 7.29, 12.44], [1.23, 1.52, 12.59], [4.35, 4.26, 12.71], [2.85, 5.77, 13.94], [2.85, 0.0, 13.94], [5.7, 8.66, 13.94], [1.35, 4.26, 15.17], [4.48, 1.52, 15.29], [4.08, 7.29, 15.44], [1.5, 10.03, 15.56], [5.7, 0.0, 16.79], [5.7, 5.77, 16.79], [2.85, 2.89, 16.79], [4.2, 10.03, 18.02], [1.62, 7.29, 18.14], [1.23, 1.52, 18.29], [4.35, 4.26, 18.41], [2.85, 5.77, 19.64], [2.85, 0.0, 19.64], [5.7, 8.66, 19.64], [1.35, 4.26, 20.87], [4.48, 1.52, 20.99], [4.08, 7.29, 21.14], [1.5, 10.03, 21.27], [5.7, 0.0, 22.49], [5.7, 5.77, 22.49], [2.85, 2.89, 22.49], [4.2, 10.03, 23.72], [1.62, 7.29, 23.84], [1.27, 1.49, 24.02], [4.4, 4.24, 24.14], [2.88, 5.72, 25.34], [3.09, 0.12, 25.4], [5.57, 8.5, 25.3], [1.21, 4.37, 26.37], [4.66, 1.31, 27.29], [3.91, 7.33, 26.93], [1.4, 10.2, 26.9], [0.18, 0.59, 27.94], [0.79, 6.2, 28.22], [2.12, 2.37, 27.77], [11.24, 10.86, 30.06], [3.11, 3.72, 29.89], [10.03, 10.2, 6.52], [7.24, 7.04, 6.57], [8.22, 6.18, 8.48], [8.92, 11.06, 8.57], [0.02, 8.53, 7.88], [7.06, 4.26, 9.44], [10.17, 1.53, 9.56], [9.88, 7.36, 9.72], [7.03, 9.95, 9.81], [0.01, 0.02, 11.1], [11.39, 5.77, 11.09], [8.54, 2.9, 11.08], [9.91, 10.03, 12.31], [7.33, 7.29, 12.44], [6.93, 1.52, 12.59], [10.06, 4.26, 12.71], [8.56, 5.77, 13.94], [8.56, 0.0, 13.94], [11.41, 8.66, 13.94], [7.05, 4.26, 15.17], [10.18, 1.52, 15.29], [9.79, 7.29, 15.44], [7.21, 10.03, 15.56], [11.41, 0.0, 16.79], [11.41, 5.77, 16.79], [8.56, 2.89, 16.79], [9.91, 10.03, 18.02], [7.33, 7.29, 18.14], [6.93, 1.52, 18.29], [10.06, 4.26, 18.41], [8.56, 5.77, 19.64], [8.56, 0.0, 19.64], [11.41, 8.66, 19.64], [7.05, 4.26, 20.87], [10.18, 1.52, 20.99], [9.79, 7.29, 21.14], [7.21, 10.03, 21.27], [11.41, 0.0, 22.49], [11.41, 5.77, 22.49], [8.56, 2.89, 22.49], [9.91, 10.03, 23.72], [7.33, 7.29, 23.84], [6.92, 1.52, 24.0], [10.0, 4.27, 24.15], [8.52, 5.8, 25.4], [8.5, 11.52, 25.38], [0.03, 8.69, 25.29], [7.28, 5.11, 27.39], [9.47, 1.54, 27.19], [9.99, 7.26, 26.89], [7.05, 9.89, 26.88], [4.95, 10.45, 28.49], [5.93, 7.13, 28.81], [6.99, 2.68, 28.37], [7.21, 11.06, 30.02], [10.78, 3.75, 29.78], [10.82, 11.07, 44.43], [8.92, 1.45, 42.61], [10.83, 11.08, 40.64], [8.92, 1.45, 38.63], [10.82, 11.08, 36.72], [8.92, 1.48, 34.93], [10.61, 11.17, 33.02], [9.06, 1.57, 30.81], [3.22, 11.07, 44.43], [1.32, 1.45, 42.61], [3.22, 11.08, 40.64], [1.31, 1.45, 38.63], [3.21, 11.08, 36.72], [1.37, 1.23, 34.85], [3.19, 10.92, 32.56], [1.36, 1.58, 31.04], [7.02, 11.07, 44.43], [5.12, 1.45, 42.61], [7.02, 11.08, 40.64], [5.11, 1.45, 38.63], [7.02, 11.08, 36.72], [5.11, 1.5, 34.7], [7.09, 11.26, 33.1], [5.09, 1.42, 30.72], [10.82, 7.22, 44.43], [8.92, 9.15, 42.61], [10.83, 7.23, 40.64], [8.92, 9.15, 38.63], [10.82, 7.23, 36.72], [8.89, 9.1, 34.74], [10.23, 7.71, 32.1], [9.12, 9.14, 29.08], [3.22, 7.22, 44.43], [1.32, 9.15, 42.61], [3.22, 7.23, 40.64], [1.31, 9.15, 38.63], [3.21, 7.23, 36.72], [1.16, 9.01, 34.3], [3.19, 7.48, 32.58], [2.3, 9.0, 29.58], [7.02, 7.22, 44.43], [5.12, 9.15, 42.61], [7.02, 7.23, 40.64], [5.11, 9.15, 38.63], [7.02, 7.23, 36.72], [4.99, 9.21, 34.9], [7.16, 7.05, 32.95], [5.54, 9.07, 31.27], [10.82, 3.37, 44.43], [8.92, 5.3, 42.61], [10.83, 3.38, 40.64], [8.92, 5.3, 38.63], [10.82, 3.38, 36.72], [9.01, 5.28, 34.7], [10.91, 3.29, 33.2], [8.48, 5.57, 30.29], [3.22, 3.37, 44.43], [1.32, 5.3, 42.61], [3.22, 3.38, 40.64], [1.31, 5.3, 38.63], [3.21, 3.38, 36.72], [1.32, 5.39, 34.94], [3.08, 3.38, 33.27], [1.04, 5.56, 31.37], [7.02, 3.37, 44.43], [5.12, 5.3, 42.61], [7.02, 3.38, 40.64], [5.11, 5.3, 38.63], [7.02, 3.38, 36.72], [5.14, 5.41, 34.91], [7.2, 3.29, 32.81], [5.03, 5.17, 31.42]], "largest_force_eV_per_A": 0.057}, "notes_on_the_results": {"warnings": ["ZnIn₂Se₄'s bare levels, and so the dipole, are those of its partly filled plane, and may be far from a real surface's. So may the line-up, where the crystals hardly bond.", "The Fermi level has reached r²SCAN's own conduction band, whose carriers hold it back, so the barriers are less sure. The edges are read just behind the relaxed atoms.", "The joined cell has rearranged, moving an atom of Se in ZnIn₂Se₄ by 2.6 Å and an atom of Pr in PrHg by 1.9 Å, and another search could end elsewhere.", "The crystals have begun to react or mix, and the values include that. These atoms have lost at least half of their shortest bonds to their own crystal, and are bonded to the other: 4 Se of ZnIn₂Se₄ (from In to Pr) and 1 Pr of PrHg (from Hg to Se).", "In the joined cell, through much of the slab of PrHg, some distances between neighbours have changed by about 0.3 Å beyond any strain, so it may no longer have the structure that is named."]}, "run_times": ["structure search with the learned potential PET-MAD and D3 (184 atoms): 430 s on 16 vCPUs (AMD EPYC).", "r²SCAN+rVV10 potentials and edges of a bulk crystal in our DFT code (7 atoms): 6 s on 16 vCPUs (AMD EPYC).", "HSE06 band edges of a bulk crystal in our DFT code (7 atoms): 12 s on 16 vCPUs (AMD EPYC).", "r²SCAN+rVV10 relaxation of a slab in our DFT code, 2 runs (112 to 184 atoms): 145 to 2,043 s each on 16 vCPUs (AMD EPYC).", "r²SCAN+rVV10 single point of a slab in our DFT code (184 atoms): 916 s on 60 vCPUs (Intel Xeon).", "r²SCAN+rVV10 single point of a slab in our DFT code (112 atoms): 307 s on 16 vCPUs (AMD EPYC).", "r²SCAN+rVV10 relaxation of a slab in our DFT code (72 atoms): 437 s on 16 vCPUs (AMD EPYC).", "r²SCAN+rVV10 single point of a slab in our DFT code (72 atoms): 470 s on 16 vCPUs (AMD EPYC)."]}